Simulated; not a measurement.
{"formula": "Y3Cu4Zn2", "space_group": "Amm2", "property": "Bader charges", "method": {"name": "r²SCAN, with Bader's analysis of the density", "program": "our DFT code", "known_error": "In our tests on over 100 crystals, our DFT code's and VASP's mean charges of an element differed by 0.01 e in the median, and by about 0.3 e at most, in perchlorates, where our DFT code's match a calculation with all the electrons."}, "notes": ["Sites are numbered by element in the order of the structure's list, and are given only where an element's atoms differ by 0.05 e or more.", "A Bader charge is not an oxidation state: in a salt it's usually smaller, and in an alloy it also counts how the atoms share the space.", "Our own script averages the atoms' charges, and gives any maximum of the density on a bond between two like atoms of a non-metal or metalloid to those atoms.", "Electrons between the atoms, as in an electride, count as an atom's unless the density has a maximum there."], "values": {"mean_charges_e": {"Y": 1.61, "Cu": -0.97, "Zn": -0.47}, "charges_of_unlike_sites_e": {"Cu1": -0.7, "Cu2": -0.69, "Cu3": -1.25}, "mean_basin_volumes_Å3": {"Y": 15.9, "Cu": 19.7, "Zn": 19.0}}, "structure": {"cell": {"a": 3.84, "b": 12.182, "c": 7.022}, "sites": [["Y", "2a", 0, 0, 0], ["Y", "4d", 0, 0.2024, 0.3748], ["Cu", "2a", 0, 0, 0.5834], ["Cu", "2b", 0.5, 0, 0.3438], ["Cu", "4e", 0.5, 0.1673, 0.0793], ["Zn", "4e", 0.5, 0.1184, 0.7002]], "relaxed_in": "r²SCAN", "starting_structure": "a guess, made by putting other elements into another crystal's structure, and relaxing or resizing it with learned potentials"}, "ground_state": {"method": "r²SCAN", "program": "our DFT code", "energy_above_hull_meV_per_atom": 24, "magnetic_order": "none"}, "run_times": {"this_property": ["Our DFT code, r²SCAN single point with Bader charges (9 atoms, 528 k-points): 54 s on 4 vCPUs (AMD EPYC)."]}}